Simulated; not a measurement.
{"series": "Adsorption of the fluorocarbons on bare monoclinic HfO₂(001)", "what_changes": "the carbon frame", "about": "These values are gathered from the members' own records, and the series may have further members that aren't given here. A pair of members is compared in the methods that have both. The methods disagree on it if two put it in opposite orders, each by more than any stated margin, and it's otherwise too close to tell if one is within that margin. Signs are counted likewise. A percentage is null where the mean size is within the margin. Agreement between methods doesn't show that they're right.", "quantities": [{"quantity": "adsorption energy, in eV", "methods_and_checks": ["Plane-wave PAW DFT, with one adsorbate in a periodic slab's cell. A learned potential proposed the poses, r²SCAN+rVV10 relaxed the best, and the other functionals took its lowest structure, which they relaxed again on metals and left as it was elsewhere, so another form may be lower in them. Each value is for the lowest structure found in which the adsorbate stays whole, counted from the clean slab and the free adsorbate, and is negative for binding. A member that reacted in every start, or in effect in its lowest structure, is missing. Reactions weren't searched for and no barrier was calculated, so a member with no remark on a lower product may be only metastable too. Members can also differ in their cell, as each one's coverage shows, and unlike surfaces in their slab's thickness and in how fully they're ended."], "members": [{"member": "CF4", "note": "0.9 per nm²; F bonded to the surface's Hf at 2.52 Å; counted from a metastable form of the clean slab; its class is unchecked against measurements", "r²SCAN+rVV10": -0.4, "rev-vdW-DF2": -0.21, "RPBE-D3": -0.05, "HSE06-D3": -0.25, "ωB97M-V": -0.38}, {"member": "C4F6", "note": "0.9 per nm²; C bonded to the surface's Hf at 2.33 Å, with 1 Hf–O bond of the slab opened; counted from a metastable form of the clean slab; the search also met a lower product of a reaction, at -6.03 eV in r²SCAN+rVV10; its class is unchecked against measurements", "r²SCAN+rVV10": -2.54, "rev-vdW-DF2": -1.86, "RPBE-D3": -1.15, "HSE06-D3": -2.23, "ωB97M-V": -2.52}, {"member": "C4F8", "note": "0.9 per nm²; F bonded to the surface's Hf at 2.39 Å, with 1 Hf–O bond of the slab opened; counted from a metastable form of the clean slab; its class is unchecked against measurements", "r²SCAN+rVV10": -0.88, "rev-vdW-DF2": -0.49, "RPBE-D3": -0.18, "HSE06-D3": -0.7, "ωB97M-V": -0.78}], "agreement": {"margin": 0.05, "all methods": {"on_each_member's_sign": {"agree": 2, "disagree": 0, "too_close_to_tell": 1}, "on_each_pair's_order": {"agree": 3, "disagree": 0}}, "rev-vdW-DF2 against r²SCAN+rVV10": {"on_each_member's_sign": {"agree": 3, "disagree": 0}, "on_each_pair's_order": {"agree": 3, "disagree": 0}, "mean_difference": 0.42, "mean_absolute_difference_as_percent_of_the_mean_size": 33.0, "mean_absolute_difference_in_changes_between_members_as_percent_of_their_mean_size": 22.9}, "RPBE-D3 against r²SCAN+rVV10": {"on_each_member's_sign": {"agree": 2, "disagree": 0, "too_close_to_tell": 1}, "on_each_pair's_order": {"agree": 3, "disagree": 0}, "mean_difference": 0.813, "mean_absolute_difference_as_percent_of_the_mean_size": 63.9, "mean_absolute_difference_in_changes_between_members_as_percent_of_their_mean_size": 48.6}, "HSE06-D3 against r²SCAN+rVV10": {"on_each_member's_sign": {"agree": 3, "disagree": 0}, "on_each_pair's_order": {"agree": 3, "disagree": 0}, "mean_difference": 0.213, "mean_absolute_difference_as_percent_of_the_mean_size": 16.8, "mean_absolute_difference_in_changes_between_members_as_percent_of_their_mean_size": 7.5}, "ωB97M-V against r²SCAN+rVV10": {"on_each_member's_sign": {"agree": 3, "disagree": 0}, "on_each_pair's_order": {"agree": 3, "disagree": 0}, "mean_difference": 0.0467, "mean_absolute_difference_as_percent_of_the_mean_size": 3.7, "mean_absolute_difference_in_changes_between_members_as_percent_of_their_mean_size": 3.7}}}]}